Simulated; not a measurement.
{"material": "Pnma PdSi(111) on F-43m GaSb(110)", "family": "metals on semiconductors and insulators", "design": {"substrate": "GaSb", "film": "PdSi", "fit": 1}, "method": "One abrupt interface between two stoichiometric slabs in vacuum, at 0 K, with the film strained to the substrate. Each crystal was relaxed beforehand in r²SCAN+rVV10 in VASP. The learned potential PET-MAD ranked its faces and endings, and with D3 chose the arrangement, and but for a ferromagnet set the film's thinning and inner displacements and each slab's far face, which DFT holds as they are. r²SCAN+rVV10 in our DFT code (PAW, 480 eV, dipole correction) relaxed up to 6 Å on each side of the interface, and the same atoms of each slab alone, for up to three pairs of endings. The values are those of the pair with the highest work of separation less what its two cuts cost in the potential. Band edges are those of the unstrained bulk crystals in HSE06, plus any spin–orbit shift from r²SCAN in VASP, lined up by the atoms' potentials in each slab's middle, and followed to the interface along any field there.", "check_against_measurements": {"summary": "The barriers were compared with published measurements on 249 pairs, whatever face was measured and with a pair's two barriers related by its measured gap, and were 0.45 eV off for electrons and 0.53 for holes (root mean square), with the largest misses on wide gaps. Their differences between two substrates under one metal beat predicting none, though for electrons only narrowly without the gaps of over 5 eV, but those between two metals on one substrate didn't: they were 0.44 eV off against 0.38, though 70% of those measured at 0.2 eV or more had the right sign. The works were compared with those of 62 pairs, mostly from liquid drops on ceramics or glass and then raised by 28% (the median by which the solid metals' calculated surface energies exceed their liquids' measured surface tensions), and were 0.76 J/m² too high on average, most of all on nitrides, SiC and diamond, and their differences were worse than predicting none (1.04 against 0.54 J/m²). The dipole is unchecked. Where two metals' barriers were calculated to differ by 0.65 eV or more, the measured difference was typically a third of that, so a ranking of metals is the calculation's, and may not hold in real contacts. The 25 electron barriers that were calculated at 0.6 eV or less, with 1.5 eV or more for holes, were 0.5 eV too low on average. About a fifth of the library was added after this comparison: most of its magnets, ordered alloys and semimetals, every crystal of over 24 atoms, and those with Pr, Nd or a noble gas. Eleven electron barriers with those metals, seven of them Cr's, were then 0.77 eV off, or 0.43 without Cr on BN, which was 2.2 eV too low. Three more were stopped unfinished.", "properties": {"electron barrier": {"bar": "missed, with an error in a change of substrate of 0.63 eV, against a bar of 0.40 and 1.31 for predicting no change", "least_change_taken_as_resolved": "0.65 eV"}, "hole barrier": {"bar": "missed, with an error in a change of substrate of 0.80 eV, against a bar of 0.40 and 1.71 for predicting no change", "least_change_taken_as_resolved": "0.8 eV"}}, "failed": {"a barrier's change between two metals on one substrate": "an error of 0.44 eV, against a bar of 0.40 and 0.38 for predicting no change", "work of separation": "an error in a change of 1.04 J/m², against a bar of 0.45 and 0.54 for predicting no change"}}, "known_limit": "Against measurements of liquid metals on crystals with a gap, this method's works of separation did worse than predicting no change. They are those of ideal, clean faces, and can be many times the measured ones, above all on diamond, SiC and nitrides. Where a line on other endings gives only their values, their warnings weren't printed. Such an ending may have a field, charge in its bands, next to no gap or rearranged atoms, as about half of those in a test of junctions did. Our DFT code often warns that a k-mesh, which is shifted off Γ, lacks the crystal's symmetry. For 107 bulk crystals with that warning, the HSE06 gaps were within 0.1 eV of VASP's. Its effect on the slabs is untested.", "warnings": ["Nothing tests whether the two crystals would react, or whether this interface could be grown. Other faces, endings or oxygen contents can give very different values."], "substrate": {"formula": "GaSb", "space_group": "F-43m", "lattice_lengths_A": [6.11, 6.11, 6.11], "face": "(110)", "cells_in_the_ending": 1, "outer_planes_before_relaxing": "GaSb, GaSb at 2.2 Å", "hse06_gap_eV": 0.61, "spin_orbit_coupling_included": true, "bare_ionisation_energy_eV": 4.56, "bare_electron_affinity_eV": 3.94}, "film": {"formula": "PdSi", "space_group": "Pnma", "lattice_lengths_A": [5.599, 3.411, 6.148], "face": "(111)", "cells_in_the_ending": 1, "outer_planes_before_relaxing": "Pd₂, PdSi at 1.2 Å, PdSi₂ at 1.5 Å, Si at 1.8 Å", "bare_work_function_eV": 4.61}, "fit": "3 cells of PdSi(111) on 5 of GaSb(110), with [1-21] along [1-11], in 132.0 Å² and 230 atoms; the film is strained by +3.0% and −4.3% in the plane and +0.5% along its normal", "values": {"electron_barrier_eV": 0.58, "hole_barrier_eV": 0.03, "work_of_separation_J_per_m2": 1.34, "shortest_distance_across_A": 2.56, "interface_dipole_eV": 0.08}, "standard_errors": {}, "definitions": {"electron_barrier_eV": "The substrate's conduction edge less the Fermi level.", "hole_barrier_eV": "The Fermi level less the substrate's valence edge.", "work_of_separation_J_per_m2": "The energy to part the interface into two relaxed slabs, with the film still strained.", "shortest_distance_across_A": "The shortest distance between an atom of the substrate and one of the film.", "interface_dipole_eV": "How far joining raises the film's levels against the substrate's, from where a common vacuum level puts them."}, "search": ["the learned potential PET-MAD, with D3's dispersion, relaxed 48 placings of 3 pairs of endings, and has a work of separation of 1.37 J/m² for this one", "GaSb ends, before relaxing and in one cell of its face, in GaSb, GaSb at 2.2 Å", "PdSi ends, before relaxing and in one cell of its face, in Pd₂, PdSi at 1.2 Å, PdSi₂ at 1.5 Å, Si at 1.8 Å"], "other_endings": ["in the same DFT with PdSi ending in PdSi, PdSi₂ at 0.4 Å, Si at 0.8 Å, Pd₂ at 1.7 Å, which ranks 0.15 J/m² behind: electron barrier 0.60 eV, hole barrier 0.02 eV, dipole +0.32 eV and work of separation 1.19 J/m²", "in the same DFT with PdSi ending in Pd, PdSi at 0.9 Å, PdSi₂ at 1.2 Å, Si at 1.6 Å, which ranks 0.15 J/m² behind: electron barrier 0.54 eV, hole barrier 0.08 eV, dipole +0.39 eV and work of separation 1.09 J/m²"], "bonding": "shortest distance across 2.56 Å (Pd–Ga, the film's atom first); contacts within 1.17 times their covalent radii and 0.7 Å of both atoms' shortest: Pd–Ga 6.8 per nm² at 2.56–2.92 Å, Pd–Sb 5.3 per nm² at 2.70–2.90 Å, Si–Sb 3.0 per nm² at 2.71–2.78 Å", "structure": {"cell_A": [[-8.64, 6.11, 0.0], [-4.32, -12.219, 0.0], [0.0, 0.0, 50.4]], "symbols": "Ga Sb Ga Sb Ga Sb Ga Sb Ga Sb Ga Sb Ga Sb Ga Sb Ga Sb Ga Sb Ga Sb Ga Sb Ga Sb Ga Sb Ga Sb Ga Sb Ga Sb Ga Sb Ga Sb Ga Sb Ga Sb Ga Sb Ga Sb Ga Sb Ga Sb Ga Sb Ga Sb Ga Sb Ga Sb Ga Sb Ga Sb Ga Sb Ga Sb Ga Sb Ga Sb Ga Sb Ga Sb Ga Sb Ga Sb Ga Sb Ga Sb Ga Sb Ga Sb Ga Sb Ga Sb Ga Sb Ga Sb Ga Sb Ga Sb Ga Sb Ga Sb Ga Sb Ga Sb Ga Sb Ga Sb Si Pd Si Si Pd Si Pd Pd Si Pd Si Si Pd Si Pd Pd Si Pd Si Si Pd Si Pd Pd Si Pd Si Si Pd Si Pd Pd Si Pd Si Si Pd Si Pd Pd Si Pd Si Si Pd Si Pd Pd Si Pd Si Si Pd Si Pd Pd Si Pd Si Si Pd Si Pd Pd Si Pd Si Si Pd Si Pd Pd Si Pd Si Si Pd Si Pd Pd Si Pd Si Si Pd Si Pd Pd Si Pd Si Si Pd Si Pd Pd Si Pd Si Si Pd Si Pd Pd Si Pd Si Si Pd Si Pd Pd Si Pd Si Si Pd Si Pd Pd", "substrate_atoms": 110, "positions_from_the_learned_potential_A": [[-4.33, -5.65, 8.34], [-6.49, -4.37, 7.56], [-6.48, -3.08, 9.9], [-4.32, -1.54, 10.03], [-8.64, -6.1, 12.17], [-6.48, -4.56, 12.13], [-6.48, -3.05, 14.31], [-8.64, -1.53, 14.31], [-8.64, -6.11, 16.47], [-6.48, -4.58, 16.47], [-6.48, -3.05, 18.64], [-8.64, -1.53, 18.64], [-8.64, -6.11, 20.8], [-6.48, -4.58, 20.8], [-6.48, -3.05, 22.96], [-8.64, -1.53, 22.96], [-8.67, -6.12, 25.13], [-6.51, -4.59, 25.11], [-6.58, -3.01, 27.22], [-8.67, -1.42, 27.25], [-8.8, -6.27, 29.58], [-6.69, -4.56, 29.42], [-4.33, 0.46, 8.34], [-6.49, 1.74, 7.56], [-6.48, 3.03, 9.9], [-8.64, -7.65, 10.03], [-8.64, 0.01, 12.17], [-6.48, 1.55, 12.13], [-6.48, 3.05, 14.31], [-8.64, 4.58, 14.31], [-8.64, 0.0, 16.47], [-6.48, 1.53, 16.47], [-6.48, 3.05, 18.64], [-8.64, 4.58, 18.64], [-8.64, 0.0, 20.8], [-6.48, 1.53, 20.8], [-6.48, 3.05, 22.96], [-8.64, 4.58, 22.96], [-8.63, 0.04, 25.07], [-6.45, 1.5, 25.1], [-6.49, 2.96, 27.29], [-8.59, 4.54, 27.32], [-9.01, -0.68, 29.82], [-6.22, 1.44, 29.54], [-8.65, 0.46, 8.34], [-2.17, -4.37, 7.56], [-2.16, -3.08, 9.9], [-8.64, 4.57, 10.03], [-4.32, -6.1, 12.17], [-2.16, -4.56, 12.13], [-2.16, -3.05, 14.31], [-4.32, -1.53, 14.31], [-4.32, -6.11, 16.47], [-2.16, -4.58, 16.47], [-2.16, -3.05, 18.64], [-4.32, -1.53, 18.64], [-4.32, -6.11, 20.8], [-2.16, -4.58, 20.8], [-2.16, -3.05, 22.96], [-4.32, -1.53, 22.96], [-4.35, -6.12, 25.15], [-2.17, -4.62, 25.05], [-2.12, -3.03, 27.12], [-4.32, -1.61, 27.35], [-4.33, -6.07, 29.78], [-2.26, -4.26, 29.46], [-4.33, -11.76, 8.34], [-6.49, -10.48, 7.56], [-6.48, -9.19, 9.9], [-4.32, -7.65, 10.03], [-4.32, 0.01, 12.17], [-6.48, -10.67, 12.13], [-6.48, -9.16, 14.31], [-8.64, -7.64, 14.31], [-4.32, 0.0, 16.47], [-2.16, 1.53, 16.47], [-6.48, -9.16, 18.64], [-8.64, -7.64, 18.64], [-4.32, 0.0, 20.8], [-2.16, 1.53, 20.8], [-6.48, -9.16, 22.96], [-8.64, -7.64, 22.96], [-4.3, -0.05, 25.17], [-2.15, 1.52, 25.12], [-6.46, -9.02, 27.18], [-8.71, -7.67, 27.31], [-4.09, -0.12, 29.57], [-6.33, -10.72, 29.2], [-8.65, -5.65, 8.34], [-10.81, -4.37, 7.56], [-10.8, -3.08, 9.9], [-8.64, -1.54, 10.03], [-4.32, -12.2, 12.17], [-10.8, -4.56, 12.13], [-10.8, -3.05, 14.31], [-4.32, -7.64, 14.31], [0.0, 0.0, 16.47], [-10.8, -4.58, 16.47], [-10.8, -3.05, 18.64], [-4.32, -7.64, 18.64], [0.0, 0.0, 20.8], [-10.8, -4.58, 20.8], [-10.8, -3.05, 22.96], [-4.32, -7.64, 22.96], [-8.63, 6.09, 25.14], [-10.82, -4.57, 25.09], [-10.81, -2.96, 27.16], [-4.31, -7.52, 27.41], [-8.56, 6.0, 29.54], [-10.79, -4.53, 29.26], [-10.52, -6.44, 42.84], [-4.05, -11.38, 42.56], [-5.62, -9.46, 42.59], [-6.8, -7.36, 42.57], [-8.39, -5.32, 42.32], [-4.73, 2.08, 42.2], [-9.03, -7.87, 41.46], [-7.59, 4.63, 41.02], [-11.92, -5.22, 40.31], [-5.47, -10.15, 40.07], [-6.92, -8.12, 40.07], [-8.38, -5.98, 39.95], [-4.05, 2.19, 39.7], [-6.18, 3.36, 39.6], [-10.53, -6.49, 38.76], [-6.24, -6.3, 38.51], [-7.7, 2.21, 37.72], [-6.98, -8.85, 37.51], [-8.39, -6.8, 37.36], [-4.15, 1.45, 37.32], [-5.56, 3.5, 37.18], [-7.72, 4.67, 36.96], [-12.1, -5.16, 36.17], [-7.81, -4.95, 35.88], [-6.42, -8.67, 35.1], [-8.58, -7.48, 34.84], [-10.01, -5.48, 34.8], [-5.74, 2.81, 34.7], [-7.18, 4.82, 34.54], [-6.41, -6.23, 34.38], [-5.0, -9.94, 33.56], [-3.6, 2.46, 33.35], [-7.87, -7.39, 32.36], [-10.01, -6.2, 32.38], [-5.73, 1.94, 32.21], [-7.16, 4.12, 31.88], [-5.65, -6.13, 32.07], [-7.86, -4.91, 31.89], [-6.42, -8.74, 31.09], [-9.38, -8.48, 30.8], [-3.32, -6.44, 42.84], [-5.49, -5.27, 42.56], [-7.06, -3.35, 42.59], [-8.24, -1.25, 42.57], [-9.83, 0.79, 42.32], [-10.49, -4.03, 42.2], [-10.47, -1.76, 41.46], [-4.71, -7.59, 41.02], [-4.72, -5.22, 40.31], [-6.91, -4.04, 40.07], [-8.36, -2.01, 40.07], [-9.82, 0.13, 39.95], [-9.81, -3.92, 39.7], [-3.3, -8.86, 39.6], [-3.33, -6.49, 38.76], [-7.68, -0.19, 38.51], [-4.82, -10.01, 37.72], [-8.42, -2.74, 37.51], [-9.83, -0.69, 37.36], [-9.91, -4.66, 37.32], [-11.32, -2.61, 37.18], [-4.84, -7.55, 36.96], [-4.9, -5.16, 36.17], [-9.24, 1.16, 35.84], [-7.82, -2.55, 35.12], [-9.98, -1.39, 34.91], [-2.8, -5.5, 34.8], [-11.47, -3.31, 34.69], [-4.27, -7.42, 34.58], [-7.83, -0.09, 34.29], [-6.42, -3.83, 33.6], [-9.33, -3.65, 33.38], [-9.33, -1.26, 32.48], [-2.83, -6.22, 32.39], [-11.49, -4.21, 32.23], [-4.26, -8.16, 31.86], [-7.23, 0.06, 31.85], [-9.41, 1.24, 31.68], [-7.84, -2.64, 31.14], [-10.74, -2.42, 30.88], [-4.76, -0.33, 42.84], [-6.93, 0.84, 42.56], [-8.5, 2.76, 42.59], [-1.04, -1.25, 42.57], [-2.63, 0.79, 42.32], [-3.29, -4.03, 42.2], [-3.27, -1.76, 41.46], [-6.15, -1.48, 41.02], [-6.16, 0.89, 40.31], [-8.35, 2.07, 40.07], [-1.16, -2.01, 40.07], [-2.62, 0.13, 39.95], [-2.61, -3.92, 39.7], [-4.74, -2.75, 39.6], [-4.77, -0.38, 38.76], [-0.48, -0.19, 38.51], [-6.26, -3.9, 37.72], [-1.22, -2.74, 37.51], [-2.63, -0.69, 37.36], [-2.71, -4.66, 37.32], [-4.12, -2.61, 37.18], [-6.28, -1.44, 36.96], [-6.34, 0.95, 36.17], [-2.06, 1.17, 35.89], [-9.27, 3.53, 35.1], [-2.8, -1.37, 34.87], [-4.26, 0.64, 34.8], [-4.25, -3.31, 34.7], [-5.7, -1.3, 34.57], [-0.66, -0.1, 34.42], [-7.86, 2.3, 33.48], [-2.1, -3.66, 33.38], [-2.15, -1.25, 32.43], [-4.31, -0.09, 32.36], [-4.28, -4.16, 32.28], [-5.73, -2.02, 31.95], [-12.91, -6.14, 32.12], [-2.14, 1.23, 31.86], [-9.32, 3.6, 31.05], [-3.61, -2.35, 30.85]], "relaxed_positions_A": [[-4.33, -5.65, 8.34], [-6.49, -4.37, 7.56], [-6.48, -3.08, 9.9], [-4.32, -1.54, 10.03], [-8.64, -6.1, 12.17], [-6.48, -4.56, 12.13], [-6.48, -3.05, 14.31], [-8.64, -1.53, 14.31], [-8.64, -6.11, 16.47], [-6.48, -4.58, 16.47], [-6.48, -3.05, 18.64], [-8.64, -1.53, 18.64], [-8.64, -6.11, 20.8], [-6.48, -4.58, 20.8], [-6.48, -3.05, 22.96], [-8.64, -1.53, 22.96], [-8.68, -6.11, 25.11], [-6.51, -4.6, 25.11], [-6.58, -3.01, 27.22], [-8.67, -1.41, 27.22], [-8.81, -6.36, 29.51], [-6.77, -4.57, 29.41], [-4.33, 0.46, 8.34], [-6.49, 1.74, 7.56], [-6.48, 3.03, 9.9], [-8.64, -7.65, 10.03], [-8.64, 0.01, 12.17], [-6.48, 1.55, 12.13], [-6.48, 3.05, 14.31], [-8.64, 4.58, 14.31], [-8.64, 0.0, 16.47], [-6.48, 1.53, 16.47], [-6.48, 3.05, 18.64], [-8.64, 4.58, 18.64], [-8.64, 0.0, 20.8], [-6.48, 1.53, 20.8], [-6.48, 3.05, 22.96], [-8.64, 4.58, 22.96], [-8.63, 0.05, 25.05], [-6.45, 1.5, 25.09], [-6.53, 2.93, 27.29], [-8.61, 4.54, 27.32], [-9.02, -0.8, 29.8], [-6.09, 1.47, 29.55], [-8.65, 0.46, 8.34], [-2.17, -4.37, 7.56], [-2.16, -3.08, 9.9], [-8.64, 4.57, 10.03], [-4.32, -6.1, 12.17], [-2.16, -4.56, 12.13], [-2.16, -3.05, 14.31], [-4.32, -1.53, 14.31], [-4.32, -6.11, 16.47], [-2.16, -4.58, 16.47], [-2.16, -3.05, 18.64], [-4.32, -1.53, 18.64], [-4.32, -6.11, 20.8], [-2.16, -4.58, 20.8], [-2.16, -3.05, 22.96], [-4.32, -1.53, 22.96], [-4.35, -6.13, 25.16], [-2.18, -4.62, 25.04], [-2.1, -3.07, 27.13], [-4.31, -1.62, 27.32], [-4.42, -6.02, 29.78], [-2.32, -4.26, 29.47], [-4.33, -11.76, 8.34], [-6.49, -10.48, 7.56], [-6.48, -9.19, 9.9], [-4.32, -7.65, 10.03], [-4.32, 0.01, 12.17], [-6.48, -10.67, 12.13], [-6.48, -9.16, 14.31], [-8.64, -7.64, 14.31], [-4.32, 0.0, 16.47], [-2.16, 1.53, 16.47], [-6.48, -9.16, 18.64], [-8.64, -7.64, 18.64], [-4.32, 0.0, 20.8], [-2.16, 1.53, 20.8], [-6.48, -9.16, 22.96], [-8.64, -7.64, 22.96], [-4.3, -0.05, 25.16], [-2.15, 1.51, 25.11], [-6.47, -9.03, 27.16], [-8.73, -7.7, 27.23], [-4.02, -0.19, 29.56], [-6.32, -10.71, 29.2], [-8.65, -5.65, 8.34], [-10.81, -4.37, 7.56], [-10.8, -3.08, 9.9], [-8.64, -1.54, 10.03], [-4.32, -12.2, 12.17], [-10.8, -4.56, 12.13], [-10.8, -3.05, 14.31], [-4.32, -7.64, 14.31], [0.0, 0.0, 16.47], [-10.8, -4.58, 16.47], [-10.8, -3.05, 18.64], [-4.32, -7.64, 18.64], [0.0, 0.0, 20.8], [-10.8, -4.58, 20.8], [-10.8, -3.05, 22.96], [-4.32, -7.64, 22.96], [-8.62, 6.09, 25.15], [-10.82, -4.56, 25.09], [-10.82, -2.97, 27.19], [-4.33, -7.52, 27.43], [-8.58, 5.99, 29.57], [-10.8, -4.57, 29.27], [-10.51, -6.45, 42.92], [-4.03, -11.4, 42.63], [-5.6, -9.47, 42.67], [-6.78, -7.37, 42.64], [-8.37, -5.33, 42.4], [-4.71, 2.06, 42.28], [-9.01, -7.89, 41.53], [-7.57, 4.61, 41.1], [-11.91, -5.23, 40.39], [-5.45, -10.17, 40.15], [-6.9, -8.13, 40.15], [-8.36, -6.0, 40.03], [-4.03, 2.17, 39.78], [-6.16, 3.34, 39.67], [-10.51, -6.5, 38.83], [-6.22, -6.32, 38.59], [-7.68, 2.19, 37.8], [-6.96, -8.86, 37.58], [-8.37, -6.81, 37.44], [-4.14, 1.44, 37.39], [-5.54, 3.49, 37.25], [-7.71, 4.65, 37.04], [-12.08, -5.18, 36.25], [-7.81, -4.96, 35.97], [-6.42, -8.71, 35.14], [-8.55, -7.48, 34.92], [-9.99, -5.49, 34.84], [-5.76, 2.81, 34.76], [-7.19, 4.82, 34.58], [-6.4, -6.21, 34.46], [-4.98, -9.91, 33.59], [-3.65, 2.49, 33.36], [-7.84, -7.37, 32.42], [-9.98, -6.17, 32.43], [-5.77, 1.94, 32.22], [-7.15, 4.18, 31.92], [-5.65, -6.13, 32.15], [-7.84, -4.89, 31.95], [-6.41, -8.73, 31.1], [-9.35, -8.46, 30.9], [-3.31, -6.45, 42.92], [-5.47, -5.29, 42.63], [-7.04, -3.36, 42.67], [-8.22, -1.26, 42.64], [-9.81, 0.78, 42.4], [-10.47, -4.05, 42.28], [-10.45, -1.78, 41.53], [-4.69, -7.6, 41.1], [-4.71, -5.23, 40.39], [-6.89, -4.06, 40.15], [-8.34, -2.02, 40.15], [-9.8, 0.11, 40.03], [-9.79, -3.94, 39.78], [-3.28, -8.88, 39.67], [-3.31, -6.5, 38.83], [-7.66, -0.21, 38.59], [-4.8, -10.03, 37.8], [-8.4, -2.75, 37.58], [-9.81, -0.7, 37.44], [-9.9, -4.67, 37.39], [-11.3, -2.62, 37.25], [-4.83, -7.57, 37.04], [-4.88, -5.18, 36.25], [-9.24, 1.14, 35.91], [-7.81, -2.57, 35.17], [-9.94, -1.4, 34.99], [-2.78, -5.53, 34.81], [-11.47, -3.3, 34.76], [-4.28, -7.41, 34.61], [-7.82, -0.04, 34.31], [-6.4, -3.84, 33.67], [-9.34, -3.63, 33.42], [-9.31, -1.25, 32.51], [-2.82, -6.18, 32.38], [-11.49, -4.21, 32.23], [-4.25, -8.12, 31.85], [-7.27, 0.09, 31.81], [-9.44, 1.26, 31.67], [-7.82, -2.64, 31.17], [-10.72, -2.44, 30.92], [-4.75, -0.34, 42.92], [-6.91, 0.82, 42.63], [-8.48, 2.74, 42.67], [-1.02, -1.26, 42.64], [-2.61, 0.78, 42.4], [-3.27, -4.05, 42.28], [-3.25, -1.78, 41.53], [-6.13, -1.5, 41.1], [-6.15, 0.88, 40.39], [-8.33, 2.05, 40.15], [-1.14, -2.02, 40.15], [-2.6, 0.11, 40.03], [-2.59, -3.94, 39.78], [-4.72, -2.77, 39.67], [-4.75, -0.39, 38.83], [-0.46, -0.21, 38.59], [-6.24, -3.92, 37.8], [-1.2, -2.75, 37.58], [-2.61, -0.7, 37.44], [-2.7, -4.67, 37.39], [-4.1, -2.62, 37.25], [-6.27, -1.46, 37.04], [-6.32, 0.93, 36.25], [-2.05, 1.15, 35.97], [-9.27, 3.51, 35.16], [-2.79, -1.38, 34.96], [-4.24, 0.63, 34.82], [-4.24, -3.32, 34.79], [-5.71, -1.29, 34.61], [-0.66, -0.07, 34.47], [-7.88, 2.31, 33.5], [-2.12, -3.65, 33.43], [-2.13, -1.26, 32.5], [-4.28, -0.06, 32.39], [-4.29, -4.14, 32.31], [-5.73, -1.98, 31.99], [-12.94, -6.12, 32.16], [-2.15, 1.26, 31.9], [-9.31, 3.61, 31.09], [-3.61, -2.33, 30.91]], "largest_force_eV_per_A": 0.047}, "run_times": ["structure search with the learned potential PET-MAD and D3 (230 atoms): 385 s on 16 vCPUs (AMD EPYC).", "r²SCAN+rVV10 potentials and edges of a bulk crystal in our DFT code (2 atoms): 4 s on 16 vCPUs (AMD EPYC).", "HSE06 band edges of a bulk crystal in our DFT code (2 atoms): 8 s on 16 vCPUs (AMD EPYC).", "r²SCAN+rVV10 relaxation of a slab in our DFT code, 7 runs (110 to 230 atoms): 65 to 1,636 s each on 16 vCPUs (AMD EPYC, Intel Xeon).", "r²SCAN+rVV10 single point of a slab in our DFT code, 3 runs (230 atoms): 529 to 1,010 s each on 60 vCPUs (AMD EPYC).", "r²SCAN+rVV10 single point of a slab in our DFT code, 4 runs (110 to 120 atoms): 129 to 223 s each on 16 vCPUs (AMD EPYC, Intel Xeon)."]}